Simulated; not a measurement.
{"series": "Adsorption of compounds of C on bare Cu₂O(111)", "what_changes": "the ligands", "about": "These values are gathered from the members' own records, and the series may have further members that aren't given here. A pair of members is compared in the methods that have both. The methods disagree on it if two put it in opposite orders, each by more than any stated margin, and it's otherwise too close to tell if one is within that margin. Signs are counted likewise. A percentage is null where the mean size is within the margin. Agreement between methods doesn't show that they're right.", "quantities": [{"quantity": "adsorption energy, in eV", "methods_and_checks": ["Plane-wave PAW DFT, with one adsorbate in a periodic slab's cell. A learned potential proposed the poses, r²SCAN+rVV10 relaxed the best, and the other functionals took its lowest structure, which they relaxed again on metals and left as it was elsewhere, so another form may be lower in them. Each value is for the lowest structure found in which the adsorbate stays whole, counted from the clean slab and the free adsorbate, and is negative for binding. A member that reacted in every start, or in effect in its lowest structure, is missing. Reactions weren't searched for and no barrier was calculated, so a member with no remark on a lower product may be only metastable too. Members can also differ in their cell, as each one's coverage shows, and unlike surfaces in their slab's thickness and in how fully they're ended."], "members": [{"member": "CH4", "note": "0.8 per nm²; C bonded to the surface's Cu at 2.26 Å; counted from a metastable form of the clean slab; its own record has a doubt", "r²SCAN+rVV10": -0.33, "rev-vdW-DF2": -0.24, "RPBE-D3": -0.27, "HSE06-D3": -0.39, "ωB97M-V": -0.43}, {"member": "CHF3", "note": "0.8 per nm²; no bond to the surface; counted from a metastable form of the clean slab; its class is unchecked against measurements", "r²SCAN+rVV10": -0.38, "rev-vdW-DF2": -0.24, "RPBE-D3": -0.27, "HSE06-D3": -0.32, "ωB97M-V": -0.39}, {"member": "CF4", "note": "0.8 per nm²; no bond to the surface; counted from a metastable form of the clean slab; its class is unchecked against measurements", "r²SCAN+rVV10": -0.28, "rev-vdW-DF2": -0.14, "RPBE-D3": -0.16, "HSE06-D3": -0.19, "ωB97M-V": -0.24}], "agreement": {"margin": 0.05, "all methods": {"on_each_member's_sign": {"agree": 3, "disagree": 0}, "on_each_pair's_order": {"agree": 1, "disagree": 0, "too_close_to_tell": 2}}, "rev-vdW-DF2 against r²SCAN+rVV10": {"on_each_member's_sign": {"agree": 3, "disagree": 0}, "on_each_pair's_order": {"agree": 1, "disagree": 0, "too_close_to_tell": 2}, "mean_difference": 0.123, "mean_absolute_difference_as_percent_of_the_mean_size": 37.4, "mean_absolute_difference_in_changes_between_members_as_percent_of_their_mean_size": 50.0}, "RPBE-D3 against r²SCAN+rVV10": {"on_each_member's_sign": {"agree": 3, "disagree": 0}, "on_each_pair's_order": {"agree": 1, "disagree": 0, "too_close_to_tell": 2}, "mean_difference": 0.0967, "mean_absolute_difference_as_percent_of_the_mean_size": 29.3, "mean_absolute_difference_in_changes_between_members_as_percent_of_their_mean_size": 60.0}, "HSE06-D3 against r²SCAN+rVV10": {"on_each_member's_sign": {"agree": 3, "disagree": 0}, "on_each_pair's_order": {"agree": 1, "disagree": 0, "too_close_to_tell": 2}, "mean_difference": 0.03, "mean_absolute_difference_as_percent_of_the_mean_size": 21.2, "mean_absolute_difference_in_changes_between_members_as_percent_of_their_mean_size": 150.0}, "ωB97M-V against r²SCAN+rVV10": {"on_each_member's_sign": {"agree": 3, "disagree": 0}, "on_each_pair's_order": {"agree": 1, "disagree": 0, "too_close_to_tell": 2}, "mean_difference": -0.0233, "mean_absolute_difference_as_percent_of_the_mean_size": 15.2, "mean_absolute_difference_in_changes_between_members_as_percent_of_their_mean_size": 140.0}}}]}